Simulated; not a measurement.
{"material": "P6₃/mmc SrAgP(10-12) on I4/mmm Ca₄As₂O(001)", "family": "junctions of semiconductors and insulators", "design": {"substrate": "Ca4As2O", "film": "SrAgP", "fit": 1}, "method": "One abrupt interface between two stoichiometric slabs in vacuum, at 0 K, with the film strained to the substrate. Indices are on the axes of each space group's standard setting. Each crystal was relaxed beforehand in r²SCAN+rVV10 in VASP. The learned potential PET-MAD ranked its faces and endings, and with D3 chose the arrangement, and but for magnetic metals and some other magnets set the film's thinning and inner displacements and each slab's far face, which DFT holds as they are. r²SCAN+rVV10 in our DFT code (PAW, 480 eV, dipole correction) relaxed up to 6 Å on each side of the interface, and the same atoms of each slab alone, for up to three pairs of endings. The values are those of the pair with the highest work of separation less the cost of its two cuts, which is the potential's less what the bare slabs gain in DFT. Band edges are those of the unstrained bulk crystals in HSE06, plus any spin–orbit shift from r²SCAN in VASP, lined up by the atoms' potentials in each slab's middle, and followed to the interface along any field there.", "check_against_measurements": {"summary": "The valence offsets were compared with published measurements on 103 pairs, whatever face was measured, and the conduction offsets on 40, many of them derived from measured gaps. They were 0.91 and 0.93 eV off (root mean square). Half of the valence offsets were within 0.38 eV, but 19 missed by over 1 eV, and the worst by 3.9 eV. Sorted afterwards, those with a face that is said to be made neutral by a partly filled plane, or with a warning of a field, did no better than predicting no change, and those with a gap of over 6 eV were about 1.2 eV off. The work and the dipole are unchecked. About a fifth of the library was added after this comparison: most of its magnets, ordered alloys and semimetals, every crystal of over 24 atoms, and those with Pr, Nd or a noble gas.", "properties": {"valence offset": {"bar": "missed, with a mean error in a change of 0.92 eV, against a bar of 0.35 and 1.76 for predicting no change", "least_change_taken_as_resolved": "0.95 eV"}, "conduction offset": {"bar": "missed, with a mean error in a change of 0.70 eV, against a bar of 0.35 and 1.42 for predicting no change", "least_change_taken_as_resolved": "0.95 eV"}}}, "known_limit": "Our DFT code often warns that a k-mesh, which is shifted off Γ, lacks the crystal's symmetry. For 107 bulk crystals with that warning, the HSE06 gaps were within 0.1 eV of VASP's. Its effect on the slabs is untested.", "warnings": ["Nothing tests how far the two crystals would react in time, or whether this interface could be grown. Other faces, endings or oxygen contents can give very different values."], "caution": "Some of these results are doubtful; see the notes after them.", "substrate": {"formula": "Ca4As2O", "space_group": "I4/mmm", "lattice_lengths_A": [4.53, 4.53, 15.358], "face": "(001)", "cells_in_the_ending": 1, "outer_planes_before_relaxing": "Ca, As at 0.5 Å, Ca₂O at 2.6 Å", "on_the_relaxed_bare_face": "each element's outermost atom lies at a depth of 0.0 Å for Ca, 0.4 Å for As and 2.5 Å for O", "hse06_gap_eV": 1.86, "r2scan_rvv10_gap_without_spin_orbit_coupling_eV": 1.55, "spin_orbit_coupling_included": true, "bare_ionisation_energy_eV": 3.91, "bare_electron_affinity_eV": 2.05}, "film": {"formula": "SrAgP", "space_group": "P6_3/mmc", "lattice_lengths_A": [4.394, 4.394, 8.251], "face": "(10-12)", "cells_in_the_ending": 1, "outer_planes_before_relaxing": "AgP, Sr₂ at 0.5 Å, AgP at 0.9 Å, AgP at 2.8 Å", "on_the_relaxed_bare_face": "each element's outermost atom lies at a depth of 0.0 Å for Ag, 0.1 Å for P and 0.2 Å for Sr", "note": "The lattice lengths are the unstrained crystal's, and the bare levels the strained film's.", "hse06_gap_eV": 0.94, "r2scan_rvv10_gap_without_spin_orbit_coupling_eV": 0.6, "spin_orbit_coupling_included": true, "bare_ionisation_energy_eV": 3.35, "bare_electron_affinity_eV": 2.41}, "fit": "2 cells of SrAgP(10-12) on 5 of Ca₄As₂O(001), with [1-210] along [010], in 102.6 Å² and 201 atoms; the film is strained by +3.1% and +0.9% in the plane and −1.1% along its normal", "values": {"valence_offset_eV": 1.38, "conduction_offset_eV": 0.46, "work_of_separation_J_per_m2": 1.01, "shortest_distance_across_A": 2.65, "interface_dipole_eV": 0.83, "alignment": "staggered (type II), with the lower conduction edge in Ca₄As₂O and the higher valence edge in SrAgP"}, "standard_errors": {}, "definitions": {"valence_offset_eV": "The film's valence edge less the substrate's.", "conduction_offset_eV": "The film's conduction edge less the substrate's.", "work_of_separation_J_per_m2": "The energy to part the interface into two relaxed slabs, with the film still strained.", "shortest_distance_across_A": "The shortest distance between an atom of the substrate and one of the film.", "interface_dipole_eV": "How far joining raises the film's levels against the substrate's, from where a common vacuum level puts them."}, "search": ["the learned potential PET-MAD, with D3's dispersion, relaxed 32 placings, and has a work of separation of 1.14 J/m² for this one", "Ca₄As₂O ends, before relaxing and in one cell of its face, in Ca, As at 0.5 Å, Ca₂O at 2.6 Å", "SrAgP ends, before relaxing and in one cell of its face, in AgP, Sr₂ at 0.5 Å, AgP at 0.9 Å, AgP at 2.8 Å"], "other_endings": [], "bonding": "shortest distance across 2.65 Å (Ag–As, the film's atom first); contacts within 1.17 times their covalent radii and 0.7 Å of both atoms' shortest: Ag–As 2.9 per nm² at 2.65–2.89 Å, P–Ca 3.9 per nm² at 2.72–3.13 Å, Ag–Ca 3.9 per nm² at 3.12–3.28 Å, Sr–As 1.9 per nm² at 3.27–3.44 Å, Sr–Ca 2.9 per nm² at 3.54–3.76 Å", "structure": {"cell_A": [[4.53, 0.0, 0.0], [0.0, 22.652, 0.0], [0.0, 0.0, 56.0]], "symbols": "Ca As Ca Ca O As Ca Ca As Ca Ca O As Ca Ca As Ca Ca O As Ca Ca As Ca Ca O As Ca Ca As Ca Ca O As Ca Ca As Ca Ca O As Ca Ca As Ca Ca O As Ca Ca As Ca Ca O As Ca Ca As Ca Ca O As Ca Ca As Ca Ca O As Ca Ca As Ca Ca O As Ca Ca As Ca Ca O As Ca Ca As Ca Ca O As Ca Ca As Ca Ca O As Ca Ca As Ca Ca O As Ca Ag P Sr Sr Ag P Ag P Sr Sr Ag P Ag P Sr Sr Ag P Ag P Sr Sr Ag P Ag P Sr Sr Ag P Ag P Sr Sr Ag P Ag P Sr Sr Ag P Ag P Sr Sr Ag P Ag P Sr Sr Ag P Ag P Sr Sr Ag P Ag P Sr Sr Ag P Ag P Sr Sr Ag P Ag P Sr Sr Ag P Ag P Sr Sr Ag P Ag P Sr Sr Ag P Ag P Sr Sr Ag P", "substrate_atoms": 105, "positions_from_the_learned_potential_A": [[0.0, 0.0, 6.59], [2.26, 2.26, 7.0], [2.26, 0.0, 9.11], [4.53, 2.27, 9.11], [4.53, 22.65, 9.06], [2.27, 2.27, 11.21], [0.0, 0.0, 11.74], [2.27, 2.27, 14.16], [0.0, 0.0, 14.69], [0.0, 2.27, 16.79], [2.27, 0.0, 16.79], [2.27, 2.27, 16.79], [4.53, 4.53, 18.89], [2.27, 2.27, 19.42], [0.0, 0.0, 21.84], [2.27, 2.27, 22.36], [2.27, 0.0, 24.52], [4.53, 2.29, 24.46], [0.0, 0.01, 24.64], [2.27, 2.38, 26.57], [4.53, 4.66, 26.99], [0.0, 4.53, 6.59], [2.26, 6.79, 7.0], [2.26, 4.53, 9.11], [4.53, 6.8, 9.11], [4.53, 4.53, 9.06], [2.27, 6.8, 11.21], [0.0, 4.53, 11.74], [2.27, 6.8, 14.16], [0.0, 4.53, 14.69], [0.0, 6.8, 16.79], [2.27, 4.53, 16.79], [2.27, 6.8, 16.79], [4.53, 9.06, 18.89], [2.27, 6.8, 19.42], [0.0, 4.53, 21.84], [2.27, 6.8, 22.36], [2.27, 4.55, 24.43], [0.0, 6.82, 24.43], [0.0, 4.57, 24.44], [2.27, 7.02, 26.59], [0.0, 9.28, 26.75], [0.0, 9.06, 6.59], [2.26, 11.32, 7.0], [2.26, 9.06, 9.11], [4.53, 11.33, 9.11], [4.53, 9.06, 9.06], [2.27, 11.33, 11.21], [0.0, 9.06, 11.74], [2.27, 11.33, 14.16], [0.0, 9.06, 14.69], [0.0, 11.33, 16.79], [2.27, 9.06, 16.79], [2.27, 11.33, 16.79], [4.53, 13.59, 18.89], [2.27, 11.33, 19.42], [0.0, 9.06, 21.84], [2.27, 11.33, 22.36], [2.27, 9.06, 24.34], [4.53, 11.35, 24.27], [0.0, 9.08, 24.38], [2.27, 11.29, 26.36], [0.0, 13.35, 27.05], [0.0, 13.6, 6.59], [2.26, 15.85, 7.0], [2.26, 13.59, 9.11], [4.53, 15.86, 9.11], [4.53, 13.59, 9.06], [2.27, 15.86, 11.21], [0.0, 13.59, 11.74], [2.27, 15.86, 14.16], [0.0, 13.59, 14.69], [0.0, 15.86, 16.79], [2.27, 13.59, 16.79], [2.27, 15.86, 16.79], [4.53, 18.12, 18.89], [2.27, 15.86, 19.42], [0.0, 13.59, 21.84], [2.27, 15.86, 22.36], [2.27, 13.58, 24.39], [0.0, 15.78, 24.41], [0.0, 13.55, 24.29], [2.27, 15.58, 26.54], [0.01, 17.55, 27.12], [0.0, 18.13, 6.59], [2.26, 20.38, 7.0], [2.26, 18.12, 9.11], [4.53, 20.39, 9.11], [4.53, 18.12, 9.06], [2.27, 20.39, 11.21], [0.0, 18.12, 11.74], [2.27, 20.39, 14.16], [0.0, 18.12, 14.69], [0.0, 20.39, 16.79], [2.27, 18.12, 16.79], [2.27, 20.39, 16.79], [4.53, 22.65, 18.89], [2.27, 20.39, 19.42], [0.0, 18.12, 21.84], [2.27, 20.39, 22.36], [2.26, 18.07, 24.52], [0.0, 20.37, 24.77], [0.0, 18.08, 24.67], [2.27, 20.46, 26.97], [4.53, 0.29, 27.14], [4.53, 1.55, 49.41], [2.26, 18.84, 49.36], [4.53, 20.94, 49.2], [2.26, 15.63, 48.98], [4.53, 17.89, 48.75], [2.26, 1.03, 48.78], [2.26, 21.85, 46.92], [4.53, 16.11, 46.82], [2.26, 18.6, 46.35], [4.53, 1.59, 46.3], [2.26, 15.32, 45.85], [4.53, 21.06, 45.92], [4.53, 19.26, 44.06], [2.26, 2.26, 44.05], [4.53, 15.99, 43.59], [2.27, 21.66, 43.6], [4.53, 1.4, 43.13], [2.26, 18.4, 43.15], [2.26, 16.66, 41.29], [4.53, 22.31, 41.28], [2.26, 2.06, 40.83], [0.0, 19.05, 40.83], [2.26, 21.45, 40.37], [4.53, 15.8, 40.38], [4.53, 2.73, 38.53], [2.26, 19.7, 38.52], [4.53, 22.11, 38.06], [2.27, 16.45, 38.07], [4.53, 18.85, 37.6], [2.26, 1.87, 37.62], [2.26, 0.13, 35.76], [4.53, 17.1, 35.75], [2.26, 19.51, 35.3], [0.0, 2.52, 35.3], [2.26, 16.24, 34.83], [4.53, 21.92, 34.85], [0.0, 20.23, 33.01], [2.27, 14.46, 33.02], [0.0, 16.98, 32.64], [2.26, 22.58, 32.51], [0.0, 2.33, 32.0], [2.27, 19.42, 32.13], [2.27, 17.74, 30.24], [4.53, 0.43, 30.16], [2.27, 2.84, 29.75], [4.53, 19.99, 29.82], [2.26, 22.25, 29.13], [0.0, 16.74, 29.72], [4.53, 12.88, 49.41], [2.26, 7.51, 49.36], [4.53, 9.61, 49.2], [2.26, 4.3, 48.98], [4.53, 6.56, 48.75], [2.26, 12.35, 48.78], [2.26, 10.52, 46.92], [4.53, 4.79, 46.82], [2.26, 7.27, 46.35], [4.53, 12.92, 46.3], [2.26, 4.0, 45.85], [4.53, 9.74, 45.92], [4.53, 7.94, 44.06], [2.26, 13.58, 44.05], [4.53, 4.67, 43.59], [2.27, 10.33, 43.6], [4.53, 12.73, 43.13], [2.26, 7.08, 43.15], [2.26, 5.33, 41.29], [4.53, 10.98, 41.28], [2.26, 13.39, 40.83], [0.0, 7.73, 40.83], [2.26, 10.12, 40.37], [4.53, 4.47, 40.38], [4.53, 14.06, 38.53], [2.26, 8.38, 38.52], [4.53, 10.79, 38.06], [2.27, 5.12, 38.07], [4.53, 7.52, 37.6], [2.26, 13.2, 37.62], [2.26, 11.45, 35.76], [4.53, 5.77, 35.75], [2.26, 8.18, 35.3], [0.0, 13.85, 35.3], [2.26, 4.92, 34.83], [4.53, 10.59, 34.85], [0.0, 8.86, 33.05], [2.27, 3.06, 33.05], [4.53, 5.53, 32.6], [2.27, 11.27, 32.36], [0.0, 13.69, 32.01], [2.27, 8.01, 32.08], [2.27, 5.92, 29.03], [0.0, 12.04, 30.02], [2.27, 14.66, 29.8], [4.53, 8.13, 30.03], [2.27, 11.46, 28.98], [0.0, 4.98, 29.73]], "relaxed_positions_A": [[0.0, 0.0, 6.59], [2.26, 2.26, 7.0], [2.26, 0.0, 9.11], [4.53, 2.27, 9.11], [4.53, 22.65, 9.06], [2.27, 2.27, 11.21], [0.0, 0.0, 11.74], [2.27, 2.27, 14.16], [0.0, 0.0, 14.69], [0.0, 2.27, 16.79], [2.27, 0.0, 16.79], [2.27, 2.27, 16.79], [4.53, 4.53, 18.89], [2.27, 2.27, 19.42], [0.0, 0.0, 21.84], [2.27, 2.27, 22.36], [2.27, -0.0, 24.55], [4.53, 2.28, 24.47], [0.0, 0.01, 24.63], [2.27, 2.39, 26.58], [4.53, 4.67, 27.02], [0.0, 4.53, 6.59], [2.26, 6.79, 7.0], [2.26, 4.53, 9.11], [4.53, 6.8, 9.11], [4.53, 4.53, 9.06], [2.27, 6.8, 11.21], [0.0, 4.53, 11.74], [2.27, 6.8, 14.16], [0.0, 4.53, 14.69], [0.0, 6.8, 16.79], [2.27, 4.53, 16.79], [2.27, 6.8, 16.79], [4.53, 9.06, 18.89], [2.27, 6.8, 19.42], [0.0, 4.53, 21.84], [2.27, 6.8, 22.36], [2.27, 4.54, 24.45], [0.0, 6.82, 24.43], [0.0, 4.57, 24.43], [2.27, 7.02, 26.54], [0.0, 9.25, 26.75], [0.0, 9.06, 6.59], [2.26, 11.32, 7.0], [2.26, 9.06, 9.11], [4.53, 11.33, 9.11], [4.53, 9.06, 9.06], [2.27, 11.33, 11.21], [0.0, 9.06, 11.74], [2.27, 11.33, 14.16], [0.0, 9.06, 14.69], [0.0, 11.33, 16.79], [2.27, 9.06, 16.79], [2.27, 11.33, 16.79], [4.53, 13.59, 18.89], [2.27, 11.33, 19.42], [0.0, 9.06, 21.84], [2.27, 11.33, 22.36], [2.27, 9.08, 24.32], [4.53, 11.36, 24.29], [0.0, 9.09, 24.37], [2.27, 11.28, 26.38], [0.0, 13.33, 27.18], [0.0, 13.6, 6.59], [2.26, 15.85, 7.0], [2.26, 13.59, 9.11], [4.53, 15.86, 9.11], [4.53, 13.59, 9.06], [2.27, 15.86, 11.21], [0.0, 13.59, 11.74], [2.27, 15.86, 14.16], [0.0, 13.59, 14.69], [0.0, 15.86, 16.79], [2.27, 13.59, 16.79], [2.27, 15.86, 16.79], [4.53, 18.12, 18.89], [2.27, 15.86, 19.42], [0.0, 13.59, 21.84], [2.27, 15.86, 22.36], [2.27, 13.58, 24.41], [0.0, 15.78, 24.43], [0.0, 13.56, 24.22], [2.27, 15.57, 26.54], [0.0, 17.53, 27.17], [0.0, 18.13, 6.59], [2.26, 20.38, 7.0], [2.26, 18.12, 9.11], [4.53, 20.39, 9.11], [4.53, 18.12, 9.06], [2.27, 20.39, 11.21], [0.0, 18.12, 11.74], [2.27, 20.39, 14.16], [0.0, 18.12, 14.69], [0.0, 20.39, 16.79], [2.27, 18.12, 16.79], [2.27, 20.39, 16.79], [4.53, 22.65, 18.89], [2.27, 20.39, 19.42], [0.0, 18.12, 21.84], [2.27, 20.39, 22.36], [2.27, 18.07, 24.55], [0.0, 20.37, 24.81], [0.0, 18.07, 24.68], [2.27, 20.47, 26.98], [4.53, 0.3, 27.19], [4.53, 1.52, 49.48], [2.26, 18.81, 49.44], [4.53, 20.91, 49.27], [2.26, 15.6, 49.05], [4.53, 17.86, 48.83], [2.26, 1.0, 48.85], [2.26, 21.82, 46.99], [4.53, 16.08, 46.89], [2.26, 18.57, 46.42], [4.53, 1.56, 46.38], [2.27, 15.3, 45.92], [4.53, 21.03, 45.99], [4.53, 19.24, 44.14], [2.26, 2.23, 44.12], [4.53, 15.96, 43.67], [2.27, 21.63, 43.67], [4.53, 1.37, 43.21], [2.27, 18.38, 43.23], [2.27, 16.63, 41.37], [4.53, 22.28, 41.36], [2.27, 2.04, 40.9], [0.0, 19.03, 40.91], [2.27, 21.42, 40.44], [4.53, 15.77, 40.46], [4.53, 2.7, 38.6], [2.26, 19.67, 38.59], [4.53, 22.08, 38.14], [2.27, 16.42, 38.14], [4.53, 18.82, 37.68], [2.27, 1.84, 37.69], [2.27, 0.1, 35.84], [4.53, 17.07, 35.83], [2.27, 19.48, 35.37], [0.0, 2.49, 35.38], [2.27, 16.22, 34.91], [4.53, 21.89, 34.93], [0.0, 20.21, 33.06], [2.27, 14.45, 33.06], [0.0, 16.97, 32.7], [2.27, 22.57, 32.6], [0.0, 2.3, 32.07], [2.27, 19.43, 32.17], [2.27, 17.74, 30.31], [4.53, 0.45, 30.2], [2.27, 2.88, 29.82], [4.53, 19.99, 29.87], [2.27, 22.3, 29.23], [0.0, 16.73, 29.76], [4.53, 12.85, 49.48], [2.26, 7.49, 49.44], [4.53, 9.59, 49.27], [2.26, 4.27, 49.05], [4.53, 6.53, 48.83], [2.26, 12.33, 48.85], [2.26, 10.49, 46.99], [4.53, 4.76, 46.89], [2.26, 7.24, 46.42], [4.53, 12.89, 46.38], [2.27, 3.97, 45.92], [4.53, 9.71, 45.99], [4.53, 7.91, 44.14], [2.26, 13.55, 44.12], [4.53, 4.64, 43.67], [2.27, 10.3, 43.67], [4.53, 12.7, 43.21], [2.27, 7.05, 43.23], [2.27, 5.31, 41.37], [4.53, 10.95, 41.36], [2.27, 13.36, 40.9], [0.0, 7.7, 40.91], [2.27, 10.1, 40.44], [4.53, 4.45, 40.46], [4.53, 14.03, 38.6], [2.26, 8.35, 38.59], [4.53, 10.76, 38.14], [2.27, 5.1, 38.14], [4.53, 7.49, 37.68], [2.27, 13.17, 37.69], [2.27, 11.43, 35.84], [4.53, 5.75, 35.83], [2.27, 8.16, 35.37], [0.0, 13.82, 35.38], [2.27, 4.89, 34.91], [4.53, 10.57, 34.93], [0.0, 8.85, 33.12], [2.27, 3.06, 33.09], [4.53, 5.51, 32.66], [2.27, 11.26, 32.45], [0.0, 13.67, 32.07], [2.27, 8.02, 32.15], [2.27, 5.96, 29.0], [0.0, 12.04, 30.03], [2.27, 14.67, 29.87], [4.53, 8.15, 30.12], [2.27, 11.45, 29.02], [0.0, 5.04, 29.75]], "largest_force_eV_per_A": 0.041}, "notes_on_the_results": {"warnings": ["The joined cell has rearranged, moving an atom of Ag in SrAgP by 1.3 Å, and another search could end elsewhere."]}, "run_times": ["structure search with the learned potential PET-MAD and D3 (201 atoms): 239 s on 16 vCPUs (AMD EPYC).", "r²SCAN+rVV10 potentials and edges of a bulk crystal in our DFT code, 2 runs (6 to 7 atoms): 4 to 5 s each on 16 vCPUs (AMD EPYC).", "HSE06 band edges of a bulk crystal in our DFT code, 2 runs (6 to 7 atoms): 9 to 20 s each on 16 vCPUs (AMD EPYC, Intel Xeon).", "r²SCAN+rVV10 relaxation of a slab in our DFT code, 3 runs (96 to 201 atoms): 159 to 3,173 s each on 16 vCPUs (Intel Xeon).", "r²SCAN+rVV10 single point of a slab in our DFT code (201 atoms): 573 s on 60 vCPUs (Intel Xeon).", "r²SCAN+rVV10 single point of a slab in our DFT code, 2 runs (96 to 105 atoms): 260 to 355 s each on 16 vCPUs (Intel Xeon)."]}